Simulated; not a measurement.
{"material": "Pnma Sb₂Se₃(101) on Fm-3m CdF₂(110)", "family": "junctions of semiconductors and insulators", "design": {"substrate": "CdF2", "film": "Sb2Se3", "fit": 1}, "method": "One abrupt interface between two stoichiometric slabs in vacuum, at 0 K, with the film strained to the substrate. Indices are on the axes of each space group's standard setting. Each crystal was relaxed beforehand in r²SCAN+rVV10 in VASP. The learned potential PET-MAD ranked its faces and endings, and with D3 chose the arrangement, and but for magnetic metals and some other magnets set the film's thinning and inner displacements and each slab's far face, which DFT holds as they are. r²SCAN+rVV10 in our DFT code (PAW, 480 eV, dipole correction) relaxed up to 6 Å on each side of the interface, and the same atoms of each slab alone, for up to three pairs of endings. The values are those of the pair with the highest work of separation less the cost of its two cuts, which is the potential's less what the bare slabs gain in DFT. Band edges are those of the unstrained bulk crystals in HSE06, plus any spin–orbit shift from r²SCAN in VASP, lined up by the atoms' potentials in each slab's middle, and followed to the interface along any field there.", "check_against_measurements": {"summary": "The valence offsets were compared with published measurements on 103 pairs, whatever face was measured, and the conduction offsets on 40, many of them derived from measured gaps. They were 0.91 and 0.93 eV off (root mean square). Half of the valence offsets were within 0.38 eV, but 19 missed by over 1 eV, and the worst by 3.9 eV. Sorted afterwards, those with a face that is said to be made neutral by a partly filled plane, or with a warning of a field, did no better than predicting no change, and those with a gap of over 6 eV were about 1.2 eV off. The work and the dipole are unchecked. About a fifth of the library was added after this comparison: most of its magnets, ordered alloys and semimetals, every crystal of over 24 atoms, and those with Pr, Nd or a noble gas.", "properties": {"valence offset": {"bar": "missed, with a mean error in a change of 0.92 eV, against a bar of 0.35 and 1.76 for predicting no change", "least_change_taken_as_resolved": "0.95 eV"}, "conduction offset": {"bar": "missed, with a mean error in a change of 0.70 eV, against a bar of 0.35 and 1.42 for predicting no change", "least_change_taken_as_resolved": "0.95 eV"}}}, "known_limit": "Our DFT code often warns that a k-mesh, which is shifted off Γ, lacks the crystal's symmetry. For 107 bulk crystals with that warning, the HSE06 gaps were within 0.1 eV of VASP's. Its effect on the slabs is untested.", "warnings": ["Nothing tests how far the two crystals would react in time, or whether this interface could be grown. Other faces, endings or oxygen contents can give very different values."], "caution": "Some of these results are doubtful; see the notes after them.", "substrate": {"formula": "CdF2", "space_group": "Fm-3m", "lattice_lengths_A": [5.378, 5.378, 5.378], "face": "(110)", "cells_in_the_ending": 1, "outer_planes_before_relaxing": "CdF₂, CdF₂ at 1.9 Å", "on_the_relaxed_bare_face": "each element's outermost atom lies at a depth of 0.0 Å for F and 0.2 Å for Cd", "hse06_gap_eV": 5.22, "r2scan_rvv10_gap_without_spin_orbit_coupling_eV": 3.74, "spin_orbit_coupling_included": true, "bare_ionisation_energy_eV": 8.98, "bare_electron_affinity_eV": 3.76}, "film": {"formula": "Sb2Se3", "space_group": "Pnma", "lattice_lengths_A": [11.993, 3.991, 11.636], "face": "(101)", "cells_in_the_ending": 1, "outer_planes_before_relaxing": "Se, Se at 1.4 Å, Sb at 1.8 Å, SbSe at 2.2 Å", "on_the_relaxed_bare_face": "each element's outermost atom lies at a depth of 0.0 Å for Se and 1.7 Å for Sb", "note": "The lattice lengths are the unstrained crystal's, and the bare levels the strained film's.", "hse06_gap_eV": 1.34, "r2scan_rvv10_gap_without_spin_orbit_coupling_eV": 1.12, "spin_orbit_coupling_included": true, "bare_ionisation_energy_eV": 5.75, "bare_electron_affinity_eV": 4.41}, "fit": "1 cell of Sb₂Se₃(101) on 3 of CdF₂(110), with [010] along [1-10], in 61.4 Å² and 150 atoms; the film is strained by −3.4% and −4.7% in the plane and +3.4% along its normal", "values": {"valence_offset_eV": 3.37, "conduction_offset_eV": -0.52, "work_of_separation_J_per_m2": 0.41, "shortest_distance_across_A": 2.5, "interface_dipole_eV": 0.14, "alignment": "straddling (type I), with the lower conduction edge in Sb₂Se₃ and the higher valence edge in Sb₂Se₃"}, "standard_errors": {}, "definitions": {"valence_offset_eV": "The film's valence edge less the substrate's.", "conduction_offset_eV": "The film's conduction edge less the substrate's.", "work_of_separation_J_per_m2": "The energy to part the interface into two relaxed slabs, with the film still strained.", "shortest_distance_across_A": "The shortest distance between an atom of the substrate and one of the film.", "interface_dipole_eV": "How far joining raises the film's levels against the substrate's, from where a common vacuum level puts them."}, "search": ["the learned potential PET-MAD, with D3's dispersion, relaxed 32 placings, and has a work of separation of 0.45 J/m² for this one", "CdF₂ ends, before relaxing and in one cell of its face, in CdF₂, CdF₂ at 1.9 Å", "Sb₂Se₃ ends, before relaxing and in one cell of its face, in Se, Se at 1.4 Å, Sb at 1.8 Å, SbSe at 2.2 Å"], "other_endings": [], "bonding": "shortest distance across 2.50 Å (Sb–F, the film's atom first); contacts within 1.17 times their covalent radii and 0.7 Å of both atoms' shortest: Se–Cd 3.3 per nm² at 2.71–2.78 Å", "structure": {"cell_A": [[3.803, 0.0, 0.0], [0.0, 16.135, 0.0], [0.0, 0.0, 60.48]], "symbols": "Cd F F Cd F F Cd F F Cd F F Cd F F Cd F F Cd F F Cd F F Cd F F Cd F F Cd F F Cd F F Cd F F Cd F F Cd F F Cd F F Cd F F Cd F F Cd F F Cd F F Cd F F Cd F F Cd F F Cd F F Cd F F Cd F F Cd F F Cd F F Cd F F Cd F F Se Se Sb Se Sb Sb Se Sb Se Se Se Se Sb Se Sb Sb Se Sb Se Se Se Se Sb Se Sb Sb Se Sb Se Se Se Se Sb Se Sb Sb Se Sb Se Se Se Se Sb Se Sb Sb Se Sb Se Se Se Se Sb Se Sb Sb Se Sb Se Se", "substrate_atoms": 90, "positions_from_the_learned_potential_A": [[1.9, 2.69, 7.73], [3.8, 3.96, 7.54], [0.0, 1.42, 7.54], [3.8, 16.13, 9.38], [1.9, 1.32, 9.52], [1.9, 4.06, 9.52], [1.9, 2.69, 11.4], [3.8, 4.03, 11.36], [3.8, 1.34, 11.37], [0.0, 5.38, 13.27], [1.9, 1.34, 13.27], [1.9, 4.03, 13.27], [1.9, 2.69, 15.17], [0.0, 4.03, 15.17], [0.0, 1.34, 15.17], [0.0, 0.0, 17.07], [1.9, 1.34, 17.07], [1.9, 4.03, 17.07], [1.9, 2.69, 18.97], [0.0, 4.03, 18.97], [0.0, 1.34, 18.97], [0.04, 0.0, 20.84], [1.93, 1.32, 20.89], [1.89, 4.02, 20.87], [1.92, 2.72, 22.78], [3.79, 4.01, 22.71], [0.05, 1.35, 22.73], [0.13, 0.15, 24.61], [2.02, 1.27, 24.66], [1.84, 4.09, 24.65], [1.9, 8.07, 7.73], [3.8, 9.34, 7.54], [0.0, 6.8, 7.54], [3.8, 5.38, 9.38], [1.9, 6.7, 9.52], [1.9, 9.44, 9.52], [1.9, 8.07, 11.4], [3.8, 9.41, 11.36], [3.8, 6.72, 11.37], [0.0, 10.76, 13.27], [1.9, 6.72, 13.27], [1.9, 9.41, 13.27], [1.9, 8.07, 15.17], [0.0, 9.41, 15.17], [0.0, 6.72, 15.17], [0.0, 5.38, 17.07], [1.9, 6.72, 17.07], [1.9, 9.41, 17.07], [1.9, 8.07, 18.97], [0.0, 9.41, 18.97], [0.0, 6.72, 18.97], [3.78, 5.38, 20.8], [1.86, 6.73, 20.83], [1.89, 9.45, 20.88], [1.83, 8.07, 22.74], [3.76, 9.41, 22.74], [3.7, 6.74, 22.64], [3.69, 5.39, 24.47], [1.7, 6.7, 24.48], [1.88, 9.51, 24.77], [1.9, 13.45, 7.73], [3.8, 14.72, 7.54], [0.0, 12.17, 7.54], [3.8, 10.76, 9.38], [1.9, 12.08, 9.52], [1.9, 14.82, 9.52], [1.9, 13.45, 11.4], [3.8, 14.79, 11.36], [3.8, 12.1, 11.37], [0.0, 16.14, 13.27], [1.9, 12.1, 13.27], [1.9, 14.79, 13.27], [1.9, 13.45, 15.17], [0.0, 14.79, 15.17], [0.0, 12.1, 15.17], [0.0, 10.76, 17.07], [1.9, 12.1, 17.07], [1.9, 14.79, 17.07], [1.9, 13.45, 18.97], [0.0, 14.79, 18.97], [0.0, 12.1, 18.97], [3.8, 10.76, 20.82], [1.91, 12.12, 20.91], [1.95, 14.78, 20.99], [1.97, 13.4, 22.85], [0.13, 14.76, 22.98], [0.03, 12.11, 22.81], [3.79, 10.69, 24.57], [1.89, 12.06, 24.84], [2.26, 14.65, 25.11], [1.01, 0.46, 52.94], [2.91, 3.58, 51.6], [2.91, 0.95, 51.22], [2.9, 6.99, 51.36], [1.0, 8.69, 50.75], [1.01, 4.35, 49.71], [2.9, 11.05, 49.66], [1.0, 13.19, 49.01], [1.01, 1.98, 48.72], [2.9, 14.99, 48.18], [1.0, 8.11, 48.16], [2.91, 5.03, 47.45], [2.9, 9.97, 47.31], [1.0, 12.14, 46.63], [2.9, 2.57, 46.6], [2.9, 14.35, 45.57], [1.0, 0.04, 45.32], [1.0, 5.85, 45.03], [1.0, 3.2, 44.68], [1.0, 8.94, 44.49], [2.9, 5.88, 43.16], [2.9, 11.6, 42.98], [2.9, 8.96, 42.62], [2.9, 14.77, 42.32], [1.0, 0.47, 42.08], [1.0, 12.23, 41.06], [2.9, 2.67, 41.02], [1.0, 4.82, 40.4], [1.0, 9.79, 40.18], [2.9, 6.63, 39.56], [1.0, 16.01, 39.44], [2.9, 12.84, 38.83], [2.9, 1.68, 38.6], [1.0, 3.83, 37.99], [2.9, 10.4, 37.96], [2.9, 6.04, 36.93], [1.0, 7.86, 36.69], [1.0, 13.67, 36.39], [1.0, 11.03, 36.04], [1.0, 0.63, 35.85], [2.9, 13.7, 34.52], [2.9, 3.29, 34.34], [2.9, 0.65, 33.98], [2.9, 6.46, 33.68], [1.0, 8.29, 33.44], [1.0, 3.92, 32.42], [2.64, 10.76, 32.09], [0.68, 12.88, 31.05], [1.04, 1.48, 31.5], [2.56, 14.56, 30.05], [0.79, 7.76, 30.83], [2.98, 4.54, 30.4], [2.64, 9.56, 29.81], [0.73, 11.53, 28.84], [2.99, 2.23, 29.24], [2.36, 14.04, 27.2], [0.46, 15.87, 27.3], [1.17, 5.7, 28.3], [1.05, 3.15, 27.41], [3.12, 6.78, 26.85]], "relaxed_positions_A": [[1.9, 2.69, 7.73], [3.8, 3.96, 7.54], [0.0, 1.42, 7.54], [3.8, 16.13, 9.38], [1.9, 1.32, 9.52], [1.9, 4.06, 9.52], [1.9, 2.69, 11.4], [3.8, 4.03, 11.36], [3.8, 1.34, 11.37], [0.0, 5.38, 13.27], [1.9, 1.34, 13.27], [1.9, 4.03, 13.27], [1.9, 2.69, 15.17], [0.0, 4.03, 15.17], [0.0, 1.34, 15.17], [0.0, 0.0, 17.07], [1.9, 1.34, 17.07], [1.9, 4.03, 17.07], [1.9, 2.69, 18.97], [0.0, 4.03, 18.97], [0.0, 1.34, 18.97], [0.04, -0.0, 20.86], [1.93, 1.32, 20.86], [1.88, 4.02, 20.85], [1.92, 2.72, 22.8], [3.79, 4.02, 22.71], [0.06, 1.37, 22.71], [0.14, 0.09, 24.56], [2.04, 1.28, 24.62], [1.84, 4.1, 24.63], [1.9, 8.07, 7.73], [3.8, 9.34, 7.54], [0.0, 6.8, 7.54], [3.8, 5.38, 9.38], [1.9, 6.7, 9.52], [1.9, 9.44, 9.52], [1.9, 8.07, 11.4], [3.8, 9.41, 11.36], [3.8, 6.72, 11.37], [0.0, 10.76, 13.27], [1.9, 6.72, 13.27], [1.9, 9.41, 13.27], [1.9, 8.07, 15.17], [0.0, 9.41, 15.17], [0.0, 6.72, 15.17], [0.0, 5.38, 17.07], [1.9, 6.72, 17.07], [1.9, 9.41, 17.07], [1.9, 8.07, 18.97], [0.0, 9.41, 18.97], [0.0, 6.72, 18.97], [3.77, 5.38, 20.83], [1.85, 6.73, 20.81], [1.88, 9.44, 20.86], [1.83, 8.08, 22.75], [3.76, 9.43, 22.73], [3.69, 6.76, 22.63], [3.68, 5.4, 24.49], [1.7, 6.7, 24.45], [1.87, 9.47, 24.73], [1.9, 13.45, 7.73], [3.8, 14.72, 7.54], [0.0, 12.17, 7.54], [3.8, 10.76, 9.38], [1.9, 12.08, 9.52], [1.9, 14.82, 9.52], [1.9, 13.45, 11.4], [3.8, 14.79, 11.36], [3.8, 12.1, 11.37], [0.0, 16.14, 13.27], [1.9, 12.1, 13.27], [1.9, 14.79, 13.27], [1.9, 13.45, 15.17], [0.0, 14.79, 15.17], [0.0, 12.1, 15.17], [0.0, 10.76, 17.07], [1.9, 12.1, 17.07], [1.9, 14.79, 17.07], [1.9, 13.45, 18.97], [0.0, 14.79, 18.97], [0.0, 12.1, 18.97], [3.8, 10.77, 20.85], [1.91, 12.11, 20.91], [1.95, 14.77, 20.92], [1.97, 13.44, 22.88], [0.12, 14.79, 22.84], [0.04, 12.12, 22.81], [3.79, 10.7, 24.57], [1.9, 12.03, 24.83], [2.17, 14.69, 24.87], [0.99, 0.37, 53.01], [2.89, 3.49, 51.66], [2.89, 0.86, 51.29], [2.88, 6.89, 51.43], [0.98, 8.6, 50.81], [0.98, 4.26, 49.77], [2.88, 10.95, 49.72], [0.98, 13.09, 49.07], [0.99, 1.89, 48.78], [2.88, 14.9, 48.24], [0.98, 8.02, 48.23], [2.88, 4.94, 47.51], [2.88, 9.88, 47.38], [0.98, 12.04, 46.69], [2.88, 2.48, 46.66], [2.88, 14.26, 45.63], [0.98, -0.06, 45.39], [0.98, 5.75, 45.09], [0.98, 3.11, 44.74], [0.98, 8.85, 44.56], [2.88, 5.78, 43.22], [2.88, 11.51, 43.04], [2.88, 8.86, 42.69], [2.88, 14.68, 42.39], [0.98, 0.37, 42.14], [0.98, 12.13, 41.12], [2.88, 2.58, 41.08], [0.98, 4.73, 40.47], [0.98, 9.69, 40.25], [2.88, 6.54, 39.63], [0.98, 15.91, 39.51], [2.88, 12.74, 38.89], [2.88, 1.59, 38.67], [0.98, 3.73, 38.05], [2.88, 10.3, 38.03], [2.88, 5.95, 36.99], [0.98, 7.77, 36.75], [0.98, 13.57, 36.45], [0.98, 10.93, 36.1], [0.98, 0.54, 35.92], [2.88, 13.61, 34.58], [2.88, 3.2, 34.4], [2.88, 0.55, 34.05], [2.88, 6.37, 33.75], [0.98, 8.19, 33.5], [0.98, 3.82, 32.48], [2.6, 10.8, 32.04], [0.68, 12.84, 31.09], [1.02, 1.43, 31.48], [2.55, 14.53, 29.96], [0.76, 7.73, 30.88], [2.97, 4.52, 30.45], [2.62, 9.5, 29.82], [0.72, 11.51, 28.87], [2.99, 2.23, 29.26], [2.37, 14.07, 27.29], [0.47, 15.89, 27.23], [1.16, 5.72, 28.35], [1.04, 3.2, 27.45], [3.11, 6.77, 26.85]], "largest_force_eV_per_A": 0.084}, "notes_on_the_results": {"warnings": ["The joined cell has rearranged, moving an atom of Se in Sb₂Se₃ by 1.7 Å, and another search could end elsewhere."]}, "run_times": ["structure search with the learned potential PET-MAD and D3 (150 atoms): 586 s on 16 vCPUs (AMD EPYC).", "r²SCAN+rVV10 potentials and edges of a bulk crystal in our DFT code, 2 runs (3 to 20 atoms): 8 to 27 s each on 16 vCPUs (AMD EPYC).", "HSE06 band edges of a bulk crystal in our DFT code, 2 runs (3 to 20 atoms): 5 to 43 s each on 16 vCPUs (AMD EPYC).", "r²SCAN+rVV10 relaxation of a slab in our DFT code, 3 runs (60 to 150 atoms): 81 to 1,715 s each on 16 vCPUs (Intel Xeon).", "r²SCAN+rVV10 single point of a slab in our DFT code, 3 runs (60 to 150 atoms): 68 to 351 s each on 16 vCPUs (Intel Xeon)."]}